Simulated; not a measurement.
{"property": "nucleation of a metal on a surface: a small cluster, flat against heaped", "metal": "Mn", "atoms": 2, "substrate": "Rh(111)", "series": ["Mn clusters on Rh(111), by the number of atoms", "Clusters of 2 atoms on Rh(111), by the metal", "Clusters of 2 Mn atoms, by the substrate"], "slab": "The slab was cut from the bulk crystal, and its lowest 32 atoms are held. Its cell has 64 atoms.", "method": "Plane-wave PAW DFT, with a dipole correction, a 3×3 k-mesh and 0.15 eV of Gaussian smearing, from which the energies are extrapolated to none. PBEsol (cutoff 420 eV) chose the structures. r²SCAN+rVV10 (510 eV) and RPBE (420 eV) relaxed those again wherever they give a value, with no wider search. Each of these has its own lattice constant. In the DFT code each final energy had a search for lower electronic states with collinear spins, which doesn't try every magnetic order. There is no spin–orbit, zero-point or thermal term, and no vibrations were calculated. The free atom is in each method's lowest state, which needn't be the real atom's.", "search": "The learned potentials PET-MAD-S v1.6.0 and PET-OMat-S v1.0.0 (with D3) relaxed 200 random, grown and altered starts, and any that split or came within 4.3 Å of its periodic image was dropped. PBEsol at 420 eV on a 2×2 k-mesh shifted off Γ began to relax 8 of their low structures, and went on with 6, of which 4 had the full settings. A potential also chose some of the relaxations' steps, but every structure here ends on DFT's own forces (at most 0.06 eV/Å, or 0.08 in the other relaxed methods).", "definitions": "A cluster is heaped if an atom sits on top of others, or stands over 1.2 Å above one and clearly further from the slab, so an upright one counts. Any other is called flat, and can be tilted, puckered or even three-dimensional. Either may be a saddle. One under which a bond of the slab has parted counts apart, as reacted. Reactions, alloying and defects weren't searched for. But for their difference, the energies are of the lower of flat and heaped, and a positive binding is a gain.", "known_errors": "This method missed our own marks against measurements. In r²SCAN+rVV10, dimers' binding on metals had a median error of 47% (0.09 eV; always guessing the measured median gives 34%), too strong in 6 of 14, with the right sign in 10 of 11 changes over 0.1 eV. Lone atoms' binding, nearly all on metals, had a median error of 26% (0.53 eV; always guessing the measured median gives 15%), too strong in 21 of 26, with the right sign in 48 of 62 changes over 0.1 eV. Whether the flat cluster of six is the lower gave the observed wetting in 50 of 59 pairs, and wrongly said 'wets' in 9 and 'does not wet' in 0, while guessing that metals alone are wetted gets 50. No nitride, silica or passivated face was among these. A search of twice the effort from another seed, on 25 random pairs of this sort, ended over 0.1 eV lower for 8 of 129 structures and as much higher for 1 (by at most 1.2 eV, or 11% of that one's binding against free atoms). It found 6 forms that the first hadn't, and missed 3. With a denser mesh (and a metal one layer thicker) or a wider sheet, the binding per atom of 12 clusters of four against free atoms moved by at most 0.09 eV (2%). Heaped less flat moved by at most 0.11 eV (10% of its mean size), but for one case whose new search missed the lowest heap, by 2.0 eV.", "doubts": ["Some of these results are doubtful; see the notes after them."], "energies_eV": {"binding per atom, against lone adatoms": {"PBEsol": 0.07, "r²SCAN+rVV10": 0.0, "RPBE": 0.06}, "binding of the last atom, against a lone adatom": {"PBEsol": 0.13, "r²SCAN+rVV10": 0.0, "RPBE": 0.12}, "binding per atom, against free atoms": {"PBEsol": 4.05, "r²SCAN+rVV10": 3.72, "RPBE": 3.12}}, "agreement_on_the_sign": {"binding per atom, against lone adatoms": "too close to tell, as a value is within 0.04 eV of zero"}, "forms_not_found": {"heaped": "Of the heaped structures that PBEsol followed, 2 became flat."}, "structures_in_PBEsol": {"surface_cell_ang": [[10.69, 0.0], [5.35, 9.26]], "flat": {"shape": "a line", "raised_atoms": 0, "distances_between_neighbours_ang": [2.75], "each_atom's_nearest_in_the_slab_ang": ["Rh 2.44, Rh 2.46, Rh 2.46", "Rh 2.44, Rh 2.46, Rh 2.46"], "heights_over_the_clean_slab's_highest_atom_but_H_ang": [1.91, 1.91], "largest_move_of_a_slab_atom_but_H_ang": 0.08, "bader_charge_e": 1.07, "atoms'_Hirshfeld_moments_muB": [4.0, -4.0], "moment_of_the_cell_muB": 0.0, "work_function_eV": 4.32, "binding_within_the_cluster_lifted_off_and_frozen_eV": 0.97, "binding_of_that_frozen_cluster_to_the_slab_eV": 7.13, "distance_to_its_periodic_image_ang": 7.9, "atoms_from_its_middle_ang": ["Mn -1.38 0.00 0.00", "Mn 1.38 0.00 0.00"], "nearest_slab_atoms_ang": ["Rh 1.34 -1.56 -1.87", "Rh -1.34 -1.56 -1.87", "Rh 0.00 0.86 -1.85", "Rh -2.73 0.84 -1.88", "Rh 2.73 0.84 -1.88"]}}, "lone_adatom": {"binding_against_the_free_atom_eV": {"PBEsol": 3.98, "r²SCAN+rVV10": 3.72, "RPBE": 3.06}, "in_PBEsol": {"each_atom's_nearest_in_the_slab_ang": ["Rh 2.44, Rh 2.44, Rh 2.45"], "heights_over_the_clean_slab's_highest_atom_but_H_ang": [1.87], "largest_move_of_a_slab_atom_but_H_ang": 0.06, "bader_charge_e": 0.63, "atoms'_Hirshfeld_moments_muB": [4.2], "moment_of_the_cell_muB": 4.0, "work_function_eV": 4.63}}, "free_atom's_unpaired_electrons": {"PBEsol": 5.0, "r²SCAN+rVV10": 5.0, "RPBE": 5.0}, "clean_slab_in_PBEsol": {"work_function_eV": 5.29}, "notes_on_the_results": {"doubts": ["The clean slab is magnetic in r²SCAN+rVV10, which may be an artefact, and the energies there include whatever of that magnetism the metal quenches."]}, "run_times": ["search for a cluster's structures on the learned potential PET-MAD-S v1.6.0, 2 runs (65 to 66 atoms): 164 to 320 s each on 8 vCPUs (AMD EPYC).", "search for a cluster's structures on the learned potential PET-OMat-S v1.0.0, 2 runs (65 to 66 atoms): 58 to 220 s each on 8 vCPUs (AMD EPYC).", "PBEsol points of a first look at a cluster (first steps chosen on PET-MAD-S v1.6.0, corrected to them), in the DFT code, 5 runs (65 to 66 atoms): 20 to 30 s each on one H100.", "PBEsol points of a first look at a cluster (first steps chosen on PET-OMat-S v1.0.0, corrected to them), in the DFT code, 7 runs (65 to 66 atoms): 18 to 30 s each on one H100.", "PBEsol points that relax a cluster (first steps chosen on PET-MAD-S v1.6.0, corrected to them), in the DFT code, 3 runs (65 to 66 atoms): 20 to 27 s each on one H100.", "PBEsol points that relax a cluster (first steps chosen on PET-OMat-S v1.0.0, corrected to them), in the DFT code, 2 runs (66 atoms): 59 to 70 s each on one H100.", "PBEsol points that relax a cluster, with the search for lower states (first steps chosen on PET-OMat-S v1.0.0, corrected to them), in the DFT code, 6 runs (65 to 66 atoms): 25 to 36 s each on one H100.", "r²SCAN+rVV10 points that relax a cluster, with the search for lower states (first steps chosen on PET-OMat-S v1.0.0, corrected to them), in the DFT code, 2 runs (65 to 66 atoms): 44 to 47 s each on one H100.", "RPBE points that relax a cluster, with the search for lower states (first steps chosen on PET-OMat-S v1.0.0, corrected to them), in the DFT code, 2 runs (65 to 66 atoms): 29 to 42 s each on one H100.", "PBEsol single points of a cluster lifted off its slab, with the search for lower states, in the DFT code (2 atoms): 16 s on one H100.", "r²SCAN+rVV10 relaxation of a bulk metal in the DFT code (1 atoms): 9 s on 8 vCPUs (AMD EPYC).", "r²SCAN+rVV10 relaxation of a clean slab (64 atoms): 2,355 s on 16 vCPUs (Intel Xeon).", "PBEsol relaxation of a bulk metal in the DFT code (1 atoms): 8 s on 8 vCPUs (AMD EPYC).", "PBEsol relaxation of a clean slab, 2 runs (64 atoms): 54 to 600 s each on 16 vCPUs (AMD EPYC, Intel Xeon).", "test of whether clusters break a slab's bonds, on the learned potential PET-MAD-S v1.6.0 (68 atoms): 174 s on 4 vCPUs (AMD EPYC).", "test of whether clusters break a slab's bonds, on the learned potential PET-OMat-S v1.0.0 (68 atoms): 60 s on 4 vCPUs (AMD EPYC).", "RPBE relaxation of a bulk metal in the DFT code (1 atoms): 8 s on 8 vCPUs (AMD EPYC).", "RPBE relaxation of a clean slab, 2 runs (64 atoms): 99 to 563 s each on 16 vCPUs (Intel Xeon).", "PBEsol single point of a clean slab, with the search for lower states, in the DFT code (64 atoms): 215 s on 16 vCPUs (AMD EPYC).", "PBEsol states of a free atom in the DFT code (1 atoms): 10 s on 8 vCPUs (AMD EPYC).", "r²SCAN+rVV10 single point of a clean slab, with the search for lower states, in the DFT code (64 atoms): 993 s on 16 vCPUs (AMD EPYC).", "r²SCAN+rVV10 states of a free atom in the DFT code (1 atoms): 39 s on 8 vCPUs (AMD EPYC).", "RPBE single point of a clean slab, with the search for lower states, in the DFT code (64 atoms): 934 s on 16 vCPUs (Intel Xeon).", "RPBE states of a free atom in the DFT code (1 atoms): 13 s on 8 vCPUs (AMD EPYC)."]}